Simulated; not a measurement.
{"formula": "Ti2V3Ru", "space_group": "P6_3/mmc", "property": "Bader charges", "method": {"name": "r²SCAN, with Bader's analysis of the density", "program": "our DFT code", "known_error": "In our tests on over 100 crystals, our DFT code's and VASP's mean charges of an element differed by 0.01 e in the median, and by about 0.3 e at most, in perchlorates, where our DFT code's match a calculation with all the electrons."}, "notes": ["A Bader charge is not an oxidation state: in a salt it's usually smaller, and in an alloy it also counts how the atoms share the space.", "Our own script averages the atoms' charges, and gives any maximum of the density on a bond between two like atoms of a non-metal or metalloid to those atoms.", "Electrons between the atoms, as in an electride, count as an atom's unless the density has a maximum there."], "values": {"mean_charges_e": {"Ti": 1.21, "V": -0.06, "Ru": -2.24}, "mean_basin_volumes_Å3": {"Ti": 11.4, "V": 14.3, "Ru": 23.0}}, "structure": {"cell": {"a": 5.082, "c": 7.918}, "sites": [["Ti", "4f", "1/3", "2/3", 0.0609], ["V", "6h", 0.8285, 0.657, 0.25], ["Ru", "2a", 0, 0, 0]], "relaxed_in": "r²SCAN", "starting_structure": "a guess, made by putting other elements into another crystal's structure, and relaxing or resizing it with learned potentials"}, "ground_state": {"method": "r²SCAN", "program": "our DFT code", "energy_above_hull_meV_per_atom": 32, "magnetic_order": "none"}, "run_times": {"this_property": ["Our DFT code, r²SCAN single point with Bader charges (12 atoms, 700 k-points): 33 s on 4 vCPUs (AMD EPYC)."]}}